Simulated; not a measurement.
{"property": "segregation of a dopant, solute or vacancy to a planar fault", "host": "MoSi2", "host_structure": "C11b", "fault": "stacking fault on (1 1 0), with a shift of 1/4[1 -1 1]", "guest": "Ni on a site of Mo", "series": ["Guests on sites of Mo at the stacking fault on (1 1 0), with a shift of 1/4[1 -1 1] in C11b MoSi2"], "definition": "A segregation energy is that of the cell with the guest at a site, less that with it at the reference, 12.4 Å from the fault's middle. A negative one means that the fault binds the guest.", "method": "r²SCAN, with plane waves and PAW, in a fixed periodic cell of 132 sites, in which the faults lie 25 Å apart and the guest 9.0 Å from its images. The learned potential PET-MAD, which knows no charge, relaxed 15 starts, with the guest or its neighbours pushed off each site. r²SCAN relaxed every atom, from each ideal site, keeping each start's symmetry. The plane waves faded out smoothly about a cutoff of 480 eV, with Gaussian smearing of 0.2 eV, and energies are taken to zero width. It was relaxed on 3×3×1 k-points, and its energy is on 8×8×2. The DFT code's search for lower electronic states ran on each final structure, on the coarser mesh, and included magnetic ones. PBEsol and RPBE repeated the main sites as single points on r²SCAN's structures, at 360 and 360 eV. The structures were scaled by 0.998 for PBEsol and 1.010 for RPBE, which brings the pure host to that functional's own volume. There is no spin–orbit coupling, and no vibration or temperature. Neighbours are listed out to 3.14 Å, or to 1.22 times the nearest one's distance if that is more.", "known_errors": "These segregation energies haven't been checked against measurements. Wider or longer cells, or denser k-meshes, moved the energies of ten substitutional solutes in nonmagnetic elemental metals by 0.005 eV (5%) on average, and at most by 0.02. Larger cells weren't tried in compounds. A search with three times the starts and no symmetry changed one of 13 cases drawn at random, none of them an interstitial, by over 0.01 eV. That was Ni in TiN, by 0.06, which can leave its site in several directions. A metal's expansion is an estimate, corrected by the finer mesh's stress and a guessed stiffness, and can differ by 0.05 Å from its relaxed structure's.", "segregation_energy_on_the_site_nearest_the_fault's_middle_eV": {"r2SCAN": 0.545, "PBEsol": 0.531, "RPBE": 0.501}, "agreement": "The methods agree on the sign. They span 0.044, or 8% of their mean size.", "lowest_site_near_the_fault": {"height_ang": -3.35, "segregation_energy_eV": {"r2SCAN": -0.191, "PBEsol": -0.159, "RPBE": -0.159}}, "sites": [{"height_ang": -1.1, "segregation_energy_eV": {"r2SCAN": 0.545, "PBEsol": 0.531, "RPBE": 0.501}, "r2SCAN": {"without_the_guest": {"neighbours_ang": "2 Si at 2.573, 4 Si at 2.595, 2 Si at 2.606, 2 Si at 2.630", "bader_charge_e": 0.14}, "neighbours_ang": "2 Si at 2.388, 1 Si at 2.573, 1 Si at 2.579, 2 Si at 2.606, 1 Si at 2.635, 1 Si at 2.643, 2 Si at 2.732, 2 Mo at 3.011", "move_off_the_site_ang": 0.25, "bader_charge_e": -0.21, "segregation_on_the_coarser_mesh_eV": 0.517}}, {"height_ang": -3.35, "segregation_energy_eV": {"r2SCAN": -0.191, "PBEsol": -0.159, "RPBE": -0.159}, "r2SCAN": {"without_the_guest": {"neighbours_ang": "2 Si at 2.596, 2 Si at 2.601, 2 Si at 2.607, 2 Si at 2.612, 2 Si at 2.623", "bader_charge_e": 0.16}, "neighbours_ang": "2 Si at 2.342, 3 Si at 2.567, 1 Si at 2.571, 2 Si at 2.646, 2 Si at 2.872, 2 Mo at 2.971", "move_off_the_site_ang": 0.36, "bader_charge_e": -0.28, "segregation_on_the_coarser_mesh_eV": -0.225}}, {"height_ang": -5.61, "segregation_energy_eV": {"r2SCAN": 0.017}, "r2SCAN": {"without_the_guest": {"neighbours_ang": "2 Si at 2.597, 4 Si at 2.603, 2 Si at 2.609, 2 Si at 2.624", "bader_charge_e": 0.16}, "neighbours_ang": "2 Si at 2.551, 4 Si at 2.568, 2 Si at 2.588, 2 Si at 2.649", "move_off_the_site_ang": 0.03, "bader_charge_e": -0.16, "segregation_on_the_coarser_mesh_eV": 0.0}}, {"height_ang": -10.15, "segregation_energy_eV": {"r2SCAN": 0.016}, "r2SCAN": {"without_the_guest": {"neighbours_ang": "8 Si at 2.604, 2 Si at 2.622", "bader_charge_e": 0.16}, "neighbours_ang": "4 Si at 2.568, 3 Si at 2.573, 1 Si at 2.576, 2 Si at 2.645", "move_off_the_site_ang": 0.0, "bader_charge_e": -0.16, "segregation_on_the_coarser_mesh_eV": 0.012}}, {"height_ang": -12.41, "role": "the reference", "stands_at_eV": 0.0, "r2SCAN": {"without_the_guest": {"neighbours_ang": "8 Si at 2.604, 2 Si at 2.622", "bader_charge_e": 0.16}, "neighbours_ang": "8 Si at 2.571, 2 Si at 2.644", "move_off_the_site_ang": 0.0, "bader_charge_e": -0.16}}], "relaxation_volume_at_the_reference_from_the_cell's_pressure_r2SCAN_ang3": -2.6, "clean_fault_r2SCAN": {"energy_mJ_per_m2": 323, "expansion_along_the_normal_ang": -0.08, "volume_for_each_site_ang3": 13.32}, "perfect_crystal_r2SCAN": {"space_group": "I4/mmm (139)", "unstrained_cell_to_which_the_indices_refer": {"a_ang": 3.202, "b_ang": 3.202, "c_ang": 7.818, "alpha": 90.0, "beta": 90.0, "gamma": 90.0}, "bulk_modulus_at_fixed_shape_and_sites_GPa": 222}, "structures_r2SCAN": {"about": "The atoms are those nearest the guest, in Å from it, with z along the fault's normal.", "cell_ang": [[9.035, 0.0, 0.0], [4.496, 7.837, 0.0], [-2.259, 0.0, 24.824]], "at_a_height_of_-1.1_ang": ["Ni 0.000 0.000 0.000", "Si 1.113 0.643 -2.011", "Si -1.120 -0.646 -2.009", "Si 2.200 1.306 0.271", "Si -2.206 -1.307 0.272", "Si 0.017 2.597 0.209", "Si -0.025 -2.598 0.209", "Si 2.274 -1.308 0.249", "Si -2.284 1.306 0.251", "Si 0.005 1.252 2.426", "Si -0.017 -1.256 2.427", "Mo -1.146 1.955 -1.982", "Mo 1.138 -1.958 -1.984", "Mo 2.256 0.023 2.480", "Mo -2.268 -0.026 2.481", "Si 3.404 -0.651 -1.997", "Si 1.126 3.271 -2.016", "Si -3.412 0.648 -1.996", "Si -1.134 -3.273 -2.016", "Si 2.233 -2.589 2.462", "Si -2.245 2.588 2.462", "Si 2.259 2.598 2.468", "Si -2.270 -2.599 2.468", "Mo -0.004 -0.001 -4.249", "Mo 3.370 1.948 -1.984", "Mo -3.378 -1.951 -1.984", "Mo 2.244 3.918 0.238", "Mo -4.522 -0.001 0.273", "Mo -2.273 3.918 0.258", "Mo -0.017 3.883 2.447"], "at_the_reference": ["Ni 0.000 0.000 0.000", "Si -0.027 2.571 0.000", "Si -2.216 1.303 0.000", "Si -1.095 -0.634 -2.239", "Si 1.095 0.634 2.239", "Si 2.216 -1.303 0.000", "Si 0.027 -2.571 0.000", "Si -1.095 -0.634 2.239", "Si 1.095 0.634 -2.239", "Si -2.288 -1.325 0.000", "Si 2.288 1.325 0.000", "Mo -1.140 1.968 2.272", "Mo 1.140 -1.968 -2.272", "Mo -1.140 1.968 -2.272", "Mo 1.140 -1.968 2.272", "Si 1.124 3.266 2.266", "Si -1.124 -3.266 -2.266", "Si -3.393 0.651 2.266", "Si -3.393 0.651 -2.266", "Si 1.124 3.267 -2.266", "Si -1.124 -3.267 2.266", "Si 3.393 -0.651 2.266", "Si 3.393 -0.651 -2.266", "Mo -3.371 -1.952 2.254", "Mo 3.371 1.952 -2.254", "Mo -3.371 -1.952 -2.254", "Mo 3.371 1.952 2.254", "Mo 2.248 3.918 0.000", "Mo 4.517 0.000 0.000", "Mo 0.000 0.000 -4.523"]}, "run_times": ["r²SCAN relaxation of the perfect crystal, in the DFT code (3 atoms): 56 s on 8 vCPUs (AMD EPYC).", "a search of a boundary's structures on the learned potential PET-MAD (33 atoms): 34 s on 16 vCPUs (Intel Xeon).", "r²SCAN relaxation of a fault, with single points of it and of the perfect crystal, in the DFT code (33 atoms): 749 s on 16 vCPUs (AMD EPYC).", "a search of a guest's sites and forms on the learned potential PET-MAD (132 atoms): 43 s on 16 vCPUs (AMD EPYC).", "r²SCAN runs of the wide cell without a guest, in the DFT code, 2 runs (132 atoms): 124 to 306 s each on 16 vCPUs (AMD EPYC).", "r²SCAN relaxation and single point of a guest at one site, in the DFT code, 5 runs (132 atoms): 926 to 4,699 s each on 16 vCPUs (Intel Xeon).", "PBEsol search for the perfect crystal's volume, in the DFT code (3 atoms): 12 s on 8 vCPUs (AMD EPYC).", "PBEsol single points on r²SCAN's structures, in the DFT code, 3 runs (132 atoms): 429 to 808 s each on 16 vCPUs (AMD EPYC 9755, Intel Xeon Platinum 8488C).", "RPBE search for the perfect crystal's volume, in the DFT code (3 atoms): 15 s on 8 vCPUs (AMD EPYC).", "RPBE single points on r²SCAN's structures, in the DFT code, 3 runs (132 atoms): 320 to 705 s each on 16 vCPUs (AMD EPYC 9755, Intel Xeon 6975P-C)."]}